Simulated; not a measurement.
{"formula": "Y2Mg17Ru4", "space_group": "I-42m", "property": "plasma frequency and Fermi velocity", "method": {"name": "r²SCAN", "program": "The DFT code and BoltzTraP2 26.3.1", "known_error": "In our tests on 28 metals, its plasma frequencies missed the measured ones by 13% in the median and were mostly too high, most of all in the magnets Fe and FeSn, at 1.7 and 2.6 times the measured."}, "notes": ["BoltzTraP2 interpolated the bands from 726 irreducible k-points. The sums over the Fermi surface are at 300 K, without spin–orbit coupling. The plasma frequency is Drude's, unscreened. All electrons are taken to have one mean free path λ, which isn't calculated. Correlations that make electrons heavier are left out."], "values": {"plasma_frequency_eV": 2.12, "rms_fermi_velocity_1e5_m_per_s": 2.67, "resistivity_times_mean_free_path_1e-16_ohm_m2": 32.7, "lowest_plasma_frequency_eV": 1.78, "highest_plasma_frequency_eV": 2.27, "resistivity_times_mean_free_path_along_best_axis_1e-16_ohm_m2": 30.4, "resistivity_times_mean_free_path_along_worst_axis_1e-16_ohm_m2": 38.7}, "structure": {"cell": {"a": 9.925, "c": 9.974}, "sites": [["Y", "4e", 0, 0, 0.3315], ["Mg", "2a", 0, 0, 0], ["Mg", "8g", 0.3072, 0, 0.5], ["Mg", "8i", 0.2164, 0.2164, 0.0692], ["Mg", "16j", 0.0492, 0.2957, 0.8112], ["Ru", "8i", 0.1821, 0.1821, 0.3333]], "relaxed_in": "r²SCAN", "starting_structure": "a guess, made by putting other elements into another crystal's structure, and relaxing or resizing it with learned potentials"}, "ground_state": {"method": "r²SCAN", "program": "dft", "energy_above_hull_meV_per_atom": 76, "magnetic_order": "none"}, "notes_on_the_results": {"notes": ["The plasma frequency is 2.27 eV in the ab plane and 1.78 along c, with a root mean square of 2.12. On their own k-mesh, these sums have 0.52 states per eV and atom at the Fermi level.", "The resistivity times λ is 30.4 × 10⁻¹⁶ Ω m² in the ab plane and 38.7 along c, with a harmonic mean of 32.7."]}, "run_times": {"this_property": ["r²SCAN single point with band energies, 9 runs (23 atoms, 5×5×5 k-mesh): from 20 s (bands at 27 k-points) to 1.9 min (bands at 320 k-points) on 16 vCPUs, summing to 11 min.", "BoltzTraP2, band interpolation and Boltzmann transport, 5 runs (23 atoms, 9 bands): from 2 s (126 irreducible k-points) to 6 s (726 irreducible k-points) on 4 vCPUs, summing to 17 s.", "Together these used 3.0 vCPU-hours."]}}